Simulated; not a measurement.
{"material": "P-6m2 GaSe(0001) on P6₃/mmc WS₂(0001)", "family": "junctions of semiconductors and insulators", "design": {"substrate": "WS2", "film": "GaSe", "fit": 1}, "method": "One abrupt interface between two stoichiometric slabs in vacuum, at 0 K, with the film strained to the substrate. Indices are on the axes of each space group's standard setting. Each crystal was relaxed beforehand in r²SCAN+rVV10 in VASP. The learned potential PET-MAD ranked its faces and endings, and with D3 chose the arrangement, and but for magnetic metals and some other magnets set the film's thinning and inner displacements and each slab's far face, which DFT holds as they are. r²SCAN+rVV10 in our DFT code (PAW, 480 eV, dipole correction) relaxed up to 6 Å on each side of the interface, and the same atoms of each slab alone, for up to three pairs of endings. The values are those of the pair with the highest work of separation less the cost of its two cuts, which is the potential's less what the bare slabs gain in DFT. Band edges are those of the unstrained bulk crystals in HSE06, plus any spin–orbit shift from r²SCAN in VASP, lined up by the atoms' potentials in each slab's middle, and followed to the interface along any field there.", "check_against_measurements": {"summary": "The valence offsets were compared with published measurements on 103 pairs, whatever face was measured, and the conduction offsets on 40, many of them derived from measured gaps. They were 0.91 and 0.93 eV off (root mean square). Half of the valence offsets were within 0.38 eV, but 19 missed by over 1 eV, and the worst by 3.9 eV. Sorted afterwards, those with a face that is said to be made neutral by a partly filled plane, or with a warning of a field, did no better than predicting no change, and those with a gap of over 6 eV were about 1.2 eV off. The work and the dipole are unchecked. About a fifth of the library was added after this comparison: most of its magnets, ordered alloys and semimetals, every crystal of over 24 atoms, and those with Pr, Nd or a noble gas.", "properties": {"valence offset": {"bar": "missed, with a mean error in a change of 0.92 eV, against a bar of 0.35 and 1.76 for predicting no change", "least_change_taken_as_resolved": "0.95 eV"}, "conduction offset": {"bar": "missed, with a mean error in a change of 0.70 eV, against a bar of 0.35 and 1.42 for predicting no change", "least_change_taken_as_resolved": "0.95 eV"}}}, "warnings": ["Nothing tests how far the two crystals would react in time, or whether this interface could be grown. Other faces, endings or oxygen contents can give very different values."], "substrate": {"formula": "WS2", "space_group": "P6_3/mmc", "lattice_lengths_A": [3.167, 3.167, 12.419], "face": "(0001)", "cells_in_the_ending": 1, "outer_planes_before_relaxing": "S, W at 1.6 Å", "on_the_relaxed_bare_face": "each element's outermost atom lies at a depth of 0.0 Å for S and 1.6 Å for W", "hse06_gap_eV": 1.5, "r2scan_rvv10_gap_without_spin_orbit_coupling_eV": 1.11, "spin_orbit_coupling_included": true, "bare_ionisation_energy_eV": 5.46, "bare_electron_affinity_eV": 3.95}, "film": {"formula": "GaSe", "space_group": "P-6m2", "lattice_lengths_A": [3.76, 3.76, 16.028], "face": "(0001)", "cells_in_the_ending": 1, "outer_planes_before_relaxing": "Se, Ga at 1.2 Å", "on_the_relaxed_bare_face": "each element's outermost atom lies at a depth of 0.0 Å for Se and 1.2 Å for Ga", "note": "The lattice lengths are the unstrained crystal's, and the bare levels the strained film's.", "hse06_gap_eV": 1.78, "r2scan_rvv10_gap_without_spin_orbit_coupling_eV": 1.39, "spin_orbit_coupling_included": true, "bare_ionisation_energy_eV": 5.38, "bare_electron_affinity_eV": 3.6}, "fit": "3 cells of GaSe(0001) on 4 of WS₂(0001), with [1-100] along [11-20], in 34.8 Å² and 96 atoms; the film is strained by −2.7% and −2.7% in the plane and +1.8% along its normal", "values": {"valence_offset_eV": 0.03, "conduction_offset_eV": 0.31, "work_of_separation_J_per_m2": 0.26, "shortest_distance_across_A": 3.5, "interface_dipole_eV": -0.05, "alignment": "between types I and II, as the two valence edges are nearly level"}, "standard_errors": {"valence_offset_eV": 0.01, "conduction_offset_eV": 0.01, "shortest_distance_across_A": 0.01}, "definitions": {"valence_offset_eV": "The film's valence edge less the substrate's.", "conduction_offset_eV": "The film's conduction edge less the substrate's.", "work_of_separation_J_per_m2": "The energy to part the interface into two relaxed slabs, with the film still strained.", "shortest_distance_across_A": "The shortest distance between an atom of the substrate and one of the film.", "interface_dipole_eV": "How far joining raises the film's levels against the substrate's, from where a common vacuum level puts them.", "standard_errors": "Rough allowances for tied endings, a field in a slab, charge in r²SCAN's bands or a semimetal's gap on the k-mesh. They aren't statistical, and leave out the method's own error."}, "search": ["the learned potential PET-MAD, with D3's dispersion, relaxed 32 placings of 2 pairs of endings, and has a work of separation of 0.34 J/m² for this one", "WS₂ ends, before relaxing and in one cell of its face, in S, W at 1.6 Å", "GaSe ends, before relaxing and in one cell of its face, in Se, Ga at 1.2 Å"], "other_endings": ["in the same DFT with GaSe ending in another arrangement of the same planes, which ranks 0.00 J/m² behind: valence offset +0.06 eV, conduction offset +0.33 eV, dipole −0.04 eV and work of separation 0.26 J/m², with a bare ionisation energy of 5.36 eV for GaSe and Se–S nearest across (its joined cell's furthest atom, of S, moved 0.04 Å)", "another pair of endings ties with the first, in this ranking or in the potential's alone, so its values could have come first"], "bonding": "shortest distance across 3.50 Å (Se–S, the film's atom first); contacts within 1.17 times their covalent radii and 0.7 Å of both atoms' shortest: none", "structure": {"cell_A": [[6.335, 0.0, 0.0], [-3.167, 5.486, 0.0], [0.0, 0.0, 69.12]], "symbols": "S W S S W S S W S S W S S W S S W S S W S S W S S W S S W S S W S S W S S W S S W S S W S S W S Se Ga Ga Se Se Ga Ga Se Se Ga Ga Se Se Ga Ga Se Se Ga Ga Se Se Ga Ga Se Se Ga Ga Se Se Ga Ga Se Se Ga Ga Se Se Ga Ga Se Se Ga Ga Se Se Ga Ga Se", "substrate_atoms": 48, "positions_from_the_learned_potential_A": [[1.58, 0.91, 7.4], [-0.0, 1.83, 8.96], [1.58, 0.91, 10.52], [-0.0, 1.83, 13.58], [1.58, 0.91, 15.14], [-0.0, 1.83, 16.7], [1.58, 0.91, 19.79], [-0.0, 1.83, 21.35], [1.58, 0.91, 22.91], [0.0, 1.82, 25.96], [1.59, 0.91, 27.53], [-0.0, 1.82, 29.09], [0.0, 3.66, 7.4], [-1.58, 4.57, 8.96], [0.0, 3.66, 10.52], [-1.58, 4.57, 13.58], [-0.0, 3.66, 15.14], [-1.58, 4.57, 16.7], [-0.0, 3.66, 19.79], [-1.58, 4.57, 21.35], [-0.0, 3.66, 22.91], [-1.58, 4.57, 25.96], [0.01, 3.65, 27.53], [-1.57, 4.57, 29.09], [4.75, 0.91, 7.4], [3.17, 1.83, 8.96], [4.75, 0.91, 10.52], [3.17, 1.83, 13.58], [4.75, 0.91, 15.14], [3.17, 1.83, 16.7], [4.75, 0.91, 19.79], [3.17, 1.83, 21.35], [4.75, 0.91, 22.91], [3.17, 1.83, 25.96], [4.75, 0.91, 27.53], [3.17, 1.83, 29.09], [3.17, 3.66, 7.4], [1.58, 4.57, 8.96], [3.17, 3.66, 10.52], [1.58, 4.57, 13.58], [3.17, 3.66, 15.14], [1.58, 4.57, 16.7], [3.17, 3.66, 19.79], [1.58, 4.57, 21.35], [3.17, 3.66, 22.91], [1.59, 4.57, 25.96], [3.17, 3.65, 27.53], [1.59, 4.56, 29.09], [1.67, 4.32, 61.72], [3.78, 4.32, 60.51], [3.78, 4.33, 58.08], [1.66, 4.33, 56.88], [3.76, 4.32, 53.56], [2.71, 2.49, 52.34], [2.72, 2.49, 49.92], [3.77, 4.31, 48.71], [1.66, 4.31, 45.39], [3.77, 4.31, 44.18], [3.78, 4.33, 41.75], [1.66, 4.33, 40.56], [3.76, 4.32, 37.24], [2.71, 2.49, 36.04], [2.71, 2.49, 33.61], [3.76, 4.32, 32.41], [1.67, 0.67, 61.72], [3.78, 0.67, 60.51], [3.78, 0.67, 58.08], [1.66, 0.67, 56.88], [3.76, 0.67, 53.56], [-0.46, 4.32, 52.34], [-0.45, 4.31, 49.92], [3.77, 0.66, 48.71], [1.66, 0.66, 45.39], [3.77, 0.66, 44.18], [3.78, 0.67, 41.75], [1.66, 0.67, 40.56], [3.76, 0.67, 37.24], [-0.46, 4.32, 36.04], [-0.46, 4.33, 33.6], [3.76, 0.66, 32.4], [4.83, 2.5, 61.72], [0.61, 2.5, 60.51], [0.61, 2.5, 58.08], [4.83, 2.5, 56.88], [0.6, 2.49, 53.56], [5.88, 0.66, 52.34], [5.88, 0.66, 49.92], [0.61, 2.49, 48.71], [4.83, 2.49, 45.39], [0.61, 2.49, 44.18], [0.61, 2.5, 41.75], [4.83, 2.5, 40.56], [0.6, 2.49, 37.24], [5.88, 0.67, 36.04], [5.87, 0.67, 33.6], [0.6, 2.5, 32.41]], "relaxed_positions_A": [[1.58, 0.91, 7.4], [-0.0, 1.83, 8.96], [1.58, 0.91, 10.52], [0.0, 1.83, 13.58], [1.58, 0.91, 15.14], [0.0, 1.83, 16.7], [1.58, 0.91, 19.79], [0.0, 1.83, 21.35], [1.58, 0.91, 22.91], [0.0, 1.82, 25.96], [1.59, 0.91, 27.52], [-0.0, 1.82, 29.08], [0.0, 3.66, 7.4], [-1.58, 4.57, 8.96], [0.0, 3.66, 10.52], [-1.58, 4.57, 13.58], [0.0, 3.66, 15.14], [-1.58, 4.57, 16.7], [0.0, 3.66, 19.79], [-1.58, 4.57, 21.35], [0.0, 3.66, 22.91], [-1.58, 4.57, 25.96], [0.01, 3.65, 27.52], [-1.57, 4.57, 29.08], [4.75, 0.91, 7.4], [3.17, 1.83, 8.96], [4.75, 0.91, 10.52], [3.17, 1.83, 13.58], [4.75, 0.91, 15.14], [3.17, 1.83, 16.7], [4.75, 0.91, 19.79], [3.17, 1.83, 21.35], [4.75, 0.91, 22.91], [3.17, 1.83, 25.96], [4.75, 0.91, 27.53], [3.17, 1.83, 29.09], [3.17, 3.66, 7.4], [1.58, 4.57, 8.96], [3.17, 3.66, 10.52], [1.58, 4.57, 13.58], [3.17, 3.66, 15.14], [1.58, 4.57, 16.7], [3.17, 3.66, 19.79], [1.58, 4.57, 21.35], [3.17, 3.66, 22.91], [1.59, 4.57, 25.96], [3.17, 3.66, 27.53], [1.59, 4.57, 29.09], [1.67, 4.32, 61.76], [3.78, 4.32, 60.56], [3.78, 4.33, 58.12], [1.66, 4.33, 56.92], [3.76, 4.32, 53.6], [2.71, 2.49, 52.39], [2.72, 2.49, 49.96], [3.77, 4.31, 48.76], [1.66, 4.31, 45.43], [3.77, 4.31, 44.22], [3.78, 4.33, 41.8], [1.66, 4.33, 40.61], [3.76, 4.32, 37.29], [2.71, 2.49, 36.09], [2.71, 2.49, 33.66], [3.76, 4.32, 32.46], [1.67, 0.67, 61.76], [3.78, 0.67, 60.56], [3.78, 0.67, 58.12], [1.66, 0.67, 56.92], [3.76, 0.67, 53.6], [-0.46, 4.32, 52.39], [-0.45, 4.31, 49.96], [3.77, 0.66, 48.76], [1.66, 0.66, 45.43], [3.77, 0.66, 44.22], [3.78, 0.67, 41.8], [1.66, 0.67, 40.61], [3.76, 0.67, 37.29], [-0.46, 4.32, 36.08], [-0.46, 4.33, 33.66], [3.77, 0.66, 32.45], [4.83, 2.5, 61.76], [0.61, 2.49, 60.56], [0.61, 2.5, 58.12], [4.83, 2.5, 56.92], [0.6, 2.49, 53.6], [5.88, 0.66, 52.39], [5.88, 0.66, 49.96], [0.61, 2.49, 48.76], [4.83, 2.49, 45.43], [0.61, 2.49, 44.22], [0.61, 2.5, 41.8], [4.83, 2.5, 40.61], [0.6, 2.49, 37.29], [5.88, 0.67, 36.08], [5.87, 0.67, 33.66], [0.6, 2.5, 32.47]], "largest_force_eV_per_A": 0.017}, "run_times": ["structure search with the learned potential PET-MAD and D3 (96 atoms): 149 s on 16 vCPUs (AMD EPYC).", "r²SCAN+rVV10 potentials and edges of a bulk crystal in our DFT code, 2 runs (6 to 8 atoms): 5 to 7 s each on 16 vCPUs (AMD EPYC).", "HSE06 band edges of a bulk crystal in our DFT code, 2 runs (6 to 8 atoms): 9 to 10 s each on 16 vCPUs (AMD EPYC).", "r²SCAN+rVV10 relaxation of a slab in our DFT code, 5 runs (48 to 96 atoms): 62 to 497 s each on 16 vCPUs (AMD EPYC, Intel Xeon).", "r²SCAN+rVV10 single point of a slab in our DFT code, 5 runs (48 to 96 atoms): 18 to 216 s each on 16 vCPUs (AMD EPYC, Intel Xeon)."]}